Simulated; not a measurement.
{"formula": "WNi9Si2", "space_group": "P4/mmm", "property": "Bader charges", "method": {"name": "r²SCAN, with Bader's analysis of the density", "program": "our DFT code", "known_error": "In our tests on over 100 crystals, our DFT code's and VASP's mean charges of an element differed by 0.01 e in the median, and by about 0.3 e at most, in perchlorates, where our DFT code's match a calculation with all the electrons."}, "notes": ["Sites are numbered by element in the order of the structure's list, and are given only where an element's atoms differ by 0.05 e or more.", "A Bader charge is not an oxidation state: in a salt it's usually smaller, and in an alloy it also counts how the atoms share the space.", "Our own script averages the atoms' charges, and gives any maximum of the density on a bond between two like atoms of a non-metal or metalloid to those atoms.", "Electrons between the atoms, as in an electride, count as an atom's unless the density has a maximum there.", "The values leave out spin–orbit coupling."], "structure": {"cell": {"a": 3.521, "c": 10.502}, "sites": [["W", "1a", 0, 0, 0], ["Ni", "1c", 0.5, 0.5, 0], ["Ni", "2e", 0, 0.5, 0.5], ["Ni", "2h", 0.5, 0.5, 0.3358], ["Ni", "4i", 0, 0.5, 0.1724], ["Si", "2g", 0, 0, 0.3419]], "relaxed_in": "r²SCAN", "starting_structure": "a guess, made by putting other elements into a structure that a learned potential had relaxed, and scaling its cell"}, "values": {"mean_charges_e": {"W": 0.84, "Ni": -0.17, "Si": 0.36}, "charges_of_unlike_sites_e": {"Ni1": -0.27, "Ni2": -0.17, "Ni3": -0.12, "Ni4": -0.18}, "mean_basin_volumes_Å3": {"W": 13.1, "Ni": 10.5, "Si": 11.2}}, "ground_state": {"method": "r²SCAN", "program": "our DFT code", "energy_above_hull_meV_per_atom": 49, "magnetic_order": "none"}, "run_times": {"this_property": ["Our DFT code, r²SCAN single point with Bader charges (12 atoms, 726 k-points): 45 s on 4 vCPUs (AMD EPYC)."]}}